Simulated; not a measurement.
{"material": "Fm-3m RbF(100) on P6₃mc InN(10-10)", "family": "junctions of semiconductors and insulators", "design": {"substrate": "InN", "film": "RbF", "fit": 1}, "method": "One abrupt interface between two stoichiometric slabs in vacuum, at 0 K, with the film strained to the substrate. Indices are on the axes of each space group's standard setting. Each crystal was relaxed beforehand in r²SCAN+rVV10 in VASP. The learned potential PET-MAD ranked its faces and endings, and with D3 chose the arrangement, and but for magnetic metals and some other magnets set the film's thinning and inner displacements and each slab's far face, which DFT holds as they are. r²SCAN+rVV10 in our DFT code (PAW, 480 eV, dipole correction) relaxed up to 6 Å on each side of the interface, and the same atoms of each slab alone, for up to three pairs of endings. The values are those of the pair with the highest work of separation less the cost of its two cuts, which is the potential's less what the bare slabs gain in DFT. Band edges are those of the unstrained bulk crystals in HSE06, plus any spin–orbit shift from r²SCAN in VASP, lined up by the atoms' potentials in each slab's middle, and followed to the interface along any field there.", "check_against_measurements": {"summary": "The valence offsets were compared with published measurements on 103 pairs, whatever face was measured, and the conduction offsets on 40, many of them derived from measured gaps. They were 0.91 and 0.93 eV off (root mean square). Half of the valence offsets were within 0.38 eV, but 19 missed by over 1 eV, and the worst by 3.9 eV. Sorted afterwards, those with a face that is said to be made neutral by a partly filled plane, or with a warning of a field, did no better than predicting no change, and those with a gap of over 6 eV were about 1.2 eV off. The work and the dipole are unchecked. About a fifth of the library was added after this comparison: most of its magnets, ordered alloys and semimetals, every crystal of over 24 atoms, and those with Pr, Nd or a noble gas.", "properties": {"valence offset": {"bar": "missed, with a mean error in a change of 0.92 eV, against a bar of 0.35 and 1.76 for predicting no change", "least_change_taken_as_resolved": "0.95 eV"}, "conduction offset": {"bar": "missed, with a mean error in a change of 0.70 eV, against a bar of 0.35 and 1.42 for predicting no change", "least_change_taken_as_resolved": "0.95 eV"}}}, "known_limit": "Our DFT code often warns that a k-mesh, which is shifted off Γ, lacks the crystal's symmetry. For 107 bulk crystals with that warning, the HSE06 gaps were within 0.1 eV of VASP's. Its effect on the slabs is untested.", "warnings": ["Nothing tests how far the two crystals would react in time, or whether this interface could be grown. Other faces, endings or oxygen contents can give very different values."], "caution": "Some of these results are doubtful; see the notes after them.", "substrate": {"formula": "InN", "space_group": "P6_3mc", "lattice_lengths_A": [3.54, 3.54, 5.723], "face": "(10-10)", "cells_in_the_ending": 1, "outer_planes_before_relaxing": "InN, InN at 1.0 Å", "on_the_relaxed_bare_face": "each element's outermost atom lies at a depth of 0.0 Å for N and 0.3 Å for In", "hse06_gap_eV": 0.68, "r2scan_rvv10_gap_without_spin_orbit_coupling_eV": 0.04, "spin_orbit_coupling_included": true, "bare_ionisation_energy_eV": 5.9, "bare_electron_affinity_eV": 5.21}, "film": {"formula": "RbF", "space_group": "Fm-3m", "lattice_lengths_A": [5.588, 5.588, 5.588], "face": "(100)", "cells_in_the_ending": 1, "outer_planes_before_relaxing": "RbF, RbF at 2.8 Å", "on_the_relaxed_bare_face": "each element's outermost atom lies at a depth of 0.0 Å for Rb and 0.1 Å for F", "note": "The lattice lengths are the unstrained crystal's, and the bare levels the strained film's.", "hse06_gap_eV": 7.74, "r2scan_rvv10_gap_without_spin_orbit_coupling_eV": 6.35, "spin_orbit_coupling_included": true, "bare_ionisation_energy_eV": 7.21, "bare_electron_affinity_eV": -0.53}, "fit": "4 cells of RbF(100) on 3 of InN(10-10), with [001] along [0001], in 60.8 Å² and 152 atoms; the film is strained by +2.4% and −5.0% in the plane and +0.9% along its normal", "values": {"valence_offset_eV": -3.81, "conduction_offset_eV": 3.25, "work_of_separation_J_per_m2": 0.6, "shortest_distance_across_A": 2.24, "interface_dipole_eV": -2.49, "alignment": "straddling (type I), with the lower conduction edge in InN and the higher valence edge in InN"}, "standard_errors": {}, "definitions": {"valence_offset_eV": "The film's valence edge less the substrate's.", "conduction_offset_eV": "The film's conduction edge less the substrate's.", "work_of_separation_J_per_m2": "The energy to part the interface into two relaxed slabs, with the film still strained.", "shortest_distance_across_A": "The shortest distance between an atom of the substrate and one of the film.", "interface_dipole_eV": "How far joining raises the film's levels against the substrate's, from where a common vacuum level puts them."}, "search": ["the learned potential PET-MAD, with D3's dispersion, relaxed 32 placings, and has a work of separation of 0.60 J/m² for this one", "InN ends, before relaxing and in one cell of its face, in InN, InN at 1.0 Å", "RbF ends, before relaxing and in one cell of its face, in RbF, RbF at 2.8 Å"], "other_endings": [], "bonding": "shortest distance across 2.24 Å (F–In, the film's atom first); contacts within 1.17 times their covalent radii and 0.7 Å of both atoms' shortest: F–In 3.3 per nm² at 2.24 Å, Rb–N 3.3 per nm² at 2.85 Å, Rb–In 1.6 per nm² at 3.41 Å", "structure": {"cell_A": [[0.0, 5.723, 0.0], [-10.621, 0.0, 0.0], [0.0, 0.0, 56.0]], "symbols": "In N In N In N In N In N In N In N In N In N In N In N In N In N In N In N In N In N In N In N In N In N In N In N In N In N In N In N In N In N In N In N In N In N In N In N In N In N In N In N In N In N In N In N In N In N In N In N In N Rb F Rb F Rb F Rb F Rb F Rb F Rb F Rb F Rb F Rb F Rb F Rb F Rb F Rb F Rb F Rb F Rb F Rb F Rb F Rb F Rb F Rb F Rb F Rb F Rb F Rb F Rb F Rb F", "substrate_atoms": 96, "positions_from_the_learned_potential_A": [[-5.31, 5.55, 7.12], [-5.31, 3.54, 6.83], [-7.08, 2.88, 7.76], [-7.08, 0.72, 7.84], [-3.54, 5.71, 9.94], [-3.54, 3.56, 9.87], [-5.31, 2.89, 10.89], [-5.31, 0.71, 10.9], [-5.31, 0.01, 12.95], [-5.31, 3.57, 12.95], [-7.08, 2.87, 13.97], [-7.08, 0.7, 13.97], [-3.54, 0.01, 16.01], [-3.54, 3.57, 16.01], [-5.31, 2.87, 17.04], [-5.31, 0.7, 17.04], [-5.31, 0.01, 19.08], [-5.31, 3.57, 19.08], [-7.08, 2.87, 20.1], [-7.08, 0.7, 20.1], [-3.54, 0.01, 22.15], [-3.54, 3.57, 22.15], [-5.31, 2.87, 23.17], [-5.31, 0.7, 23.17], [-5.29, 0.03, 25.23], [-5.26, 3.58, 25.21], [-7.04, 2.87, 26.14], [-7.08, 0.71, 26.21], [-3.54, 0.0, 28.4], [-3.54, 3.54, 28.41], [-5.37, 2.73, 29.2], [-5.33, 0.65, 29.29], [-1.77, 5.55, 7.12], [-1.77, 3.54, 6.83], [-3.54, 2.88, 7.76], [-3.54, 0.72, 7.84], [-0.0, 5.71, 9.94], [-0.0, 3.56, 9.87], [-1.77, 2.89, 10.89], [-1.77, 0.71, 10.9], [-1.77, 0.01, 12.95], [-1.77, 3.57, 12.95], [-3.54, 2.87, 13.97], [-3.54, 0.7, 13.97], [-0.0, 0.01, 16.01], [-0.0, 3.57, 16.01], [-1.77, 2.87, 17.04], [-1.77, 0.7, 17.04], [-1.77, 0.01, 19.08], [-1.77, 3.57, 19.08], [-3.54, 2.87, 20.1], [-3.54, 0.7, 20.1], [-0.0, 0.01, 22.15], [-0.0, 3.57, 22.15], [-1.77, 2.87, 23.17], [-1.77, 0.7, 23.17], [-1.79, 0.03, 25.23], [-1.81, 3.58, 25.21], [-3.54, 2.85, 26.3], [-3.54, 0.69, 26.28], [-0.0, 0.04, 28.3], [-0.02, 3.61, 28.2], [-1.7, 2.73, 29.2], [-1.75, 0.66, 29.29], [-8.85, 5.55, 7.12], [-8.85, 3.54, 6.83], [-0.0, 2.88, 7.76], [-0.0, 0.72, 7.84], [-7.08, 5.71, 9.94], [-7.08, 3.56, 9.87], [-8.85, 2.89, 10.89], [-8.85, 0.71, 10.9], [-8.85, 0.01, 12.95], [-8.85, 3.57, 12.95], [-10.62, 2.87, 13.97], [-10.62, 0.7, 13.97], [-7.08, 0.01, 16.01], [-7.08, 3.57, 16.01], [-8.85, 2.87, 17.04], [-8.85, 0.7, 17.04], [-8.85, 0.01, 19.08], [-8.85, 3.57, 19.08], [-10.62, 2.87, 20.1], [-10.62, 0.7, 20.1], [-7.08, 0.01, 22.15], [-7.08, 3.57, 22.15], [-8.85, 2.87, 23.17], [-8.85, 0.7, 23.17], [-8.85, 0.02, 25.21], [-8.85, 3.57, 25.21], [-0.04, 2.87, 26.14], [-10.62, 0.71, 26.21], [-7.08, 0.04, 28.3], [-7.05, 3.61, 28.2], [-8.85, 2.72, 28.79], [-8.85, 0.73, 29.29], [-8.82, 2.77, 49.17], [-8.82, 5.63, 49.11], [-8.82, 5.64, 46.34], [-6.16, 5.63, 46.38], [-8.82, 2.77, 43.53], [-8.82, 5.63, 43.53], [-8.82, 5.63, 40.71], [-0.86, 5.63, 40.71], [-8.82, 2.77, 37.89], [-8.82, 5.63, 37.89], [-8.83, 5.55, 35.13], [-8.83, 2.65, 34.98], [-8.83, 2.45, 32.23], [-8.84, 5.16, 32.53], [-3.51, 2.77, 49.17], [-3.51, 5.63, 49.11], [-3.5, 5.64, 46.34], [-0.85, 5.63, 46.38], [-3.51, 2.77, 43.53], [-3.51, 5.63, 43.53], [-3.51, 5.63, 40.71], [-6.17, 5.63, 40.71], [-3.51, 2.77, 37.89], [-3.51, 5.63, 37.89], [-3.52, 5.59, 35.13], [-3.52, 2.7, 35.03], [-3.53, 2.48, 32.3], [-3.53, 5.29, 32.51], [-0.86, 5.63, 49.17], [-0.86, 2.77, 49.11], [-0.85, 2.78, 46.34], [-8.82, 2.77, 46.38], [-0.86, 5.63, 43.53], [-0.86, 2.77, 43.53], [-0.86, 2.77, 40.71], [-3.51, 2.77, 40.71], [-0.86, 5.63, 37.89], [-0.86, 2.77, 37.89], [-0.86, 2.86, 35.1], [-0.86, 0.05, 34.99], [-0.86, 5.62, 31.94], [-1.03, 2.96, 31.28], [-6.17, 5.63, 49.17], [-6.17, 2.77, 49.11], [-6.16, 2.78, 46.34], [-3.51, 2.77, 46.38], [-6.17, 5.63, 43.53], [-6.17, 2.77, 43.53], [-6.17, 2.77, 40.71], [-8.82, 2.77, 40.71], [-6.17, 5.63, 37.89], [-6.17, 2.77, 37.89], [-6.18, 2.86, 35.1], [-6.18, 0.04, 34.98], [-6.19, 5.62, 31.95], [-6.03, 2.96, 31.28]], "relaxed_positions_A": [[-5.31, 5.55, 7.12], [-5.31, 3.54, 6.83], [-7.08, 2.88, 7.76], [-7.08, 0.72, 7.84], [-3.54, 5.71, 9.94], [-3.54, 3.56, 9.87], [-5.31, 2.89, 10.89], [-5.31, 0.71, 10.9], [-5.31, 0.01, 12.95], [-5.31, 3.57, 12.95], [-7.08, 2.87, 13.97], [-7.08, 0.7, 13.97], [-3.54, 0.01, 16.01], [-3.54, 3.57, 16.01], [-5.31, 2.87, 17.04], [-5.31, 0.7, 17.04], [-5.31, 0.01, 19.08], [-5.31, 3.57, 19.08], [-7.08, 2.87, 20.1], [-7.08, 0.7, 20.1], [-3.54, 0.01, 22.15], [-3.54, 3.57, 22.15], [-5.31, 2.87, 23.17], [-5.31, 0.7, 23.17], [-5.29, 0.02, 25.23], [-5.26, 3.57, 25.22], [-7.05, 2.86, 26.14], [-7.08, 0.71, 26.21], [-3.54, -0.01, 28.39], [-3.54, 3.53, 28.42], [-5.38, 2.71, 29.19], [-5.33, 0.64, 29.3], [-1.77, 5.55, 7.12], [-1.77, 3.54, 6.83], [-3.54, 2.88, 7.76], [-3.54, 0.72, 7.84], [-0.0, 5.71, 9.94], [-0.0, 3.56, 9.87], [-1.77, 2.89, 10.89], [-1.77, 0.71, 10.9], [-1.77, 0.01, 12.95], [-1.77, 3.57, 12.95], [-3.54, 2.87, 13.97], [-3.54, 0.7, 13.97], [0.0, 0.01, 16.01], [0.0, 3.57, 16.01], [-1.77, 2.87, 17.04], [-1.77, 0.7, 17.04], [-1.77, 0.01, 19.08], [-1.77, 3.57, 19.08], [-3.54, 2.87, 20.1], [-3.54, 0.7, 20.1], [0.0, 0.01, 22.15], [0.0, 3.57, 22.15], [-1.77, 2.87, 23.17], [-1.77, 0.7, 23.17], [-1.79, 0.02, 25.23], [-1.81, 3.57, 25.22], [-3.54, 2.85, 26.3], [-3.54, 0.68, 26.28], [-0.0, 0.03, 28.3], [-0.02, 3.59, 28.21], [-1.7, 2.71, 29.19], [-1.75, 0.64, 29.3], [-8.85, 5.55, 7.12], [-8.85, 3.54, 6.83], [0.0, 2.88, 7.76], [-0.0, 0.72, 7.84], [-7.08, 5.71, 9.94], [-7.08, 3.56, 9.87], [-8.85, 2.89, 10.89], [-8.85, 0.71, 10.9], [-8.85, 0.01, 12.95], [-8.85, 3.57, 12.95], [-10.62, 2.87, 13.97], [-10.62, 0.7, 13.97], [-7.08, 0.01, 16.01], [-7.08, 3.57, 16.01], [-8.85, 2.87, 17.04], [-8.85, 0.7, 17.04], [-8.85, 0.01, 19.08], [-8.85, 3.57, 19.08], [-10.62, 2.87, 20.1], [-10.62, 0.7, 20.1], [-7.08, 0.01, 22.15], [-7.08, 3.57, 22.15], [-8.85, 2.87, 23.17], [-8.85, 0.7, 23.17], [-8.85, 0.02, 25.21], [-8.85, 3.57, 25.21], [-0.03, 2.86, 26.14], [-10.62, 0.71, 26.21], [-7.08, 0.03, 28.3], [-7.06, 3.59, 28.21], [-8.85, 2.71, 28.82], [-8.85, 0.71, 29.31], [-8.84, 2.81, 49.17], [-8.84, 5.67, 49.1], [-8.83, 5.68, 46.34], [-6.17, 5.67, 46.37], [-8.83, 2.81, 43.52], [-8.83, 5.67, 43.52], [-8.83, 5.67, 40.7], [-0.87, 5.67, 40.7], [-8.83, 2.81, 37.88], [-8.83, 5.67, 37.88], [-8.84, 5.58, 35.13], [-8.83, 2.67, 35.04], [-8.84, 2.48, 32.22], [-8.84, 5.19, 32.57], [-3.52, 2.81, 49.17], [-3.53, 5.67, 49.1], [-3.52, 5.68, 46.34], [-0.86, 5.67, 46.37], [-3.52, 2.81, 43.52], [-3.52, 5.67, 43.52], [-3.52, 5.67, 40.7], [-6.18, 5.67, 40.7], [-3.52, 2.81, 37.88], [-3.52, 5.67, 37.88], [-3.52, 5.6, 35.12], [-3.52, 2.71, 35.07], [-3.53, 2.51, 32.27], [-3.53, 5.32, 32.53], [-0.87, 5.67, 49.17], [-0.87, 2.8, 49.1], [-0.86, 2.81, 46.34], [-8.83, 2.81, 46.37], [-0.87, 5.67, 43.52], [-0.87, 2.81, 43.52], [-0.87, 2.81, 40.7], [-3.52, 2.81, 40.7], [-0.87, 5.67, 37.88], [-0.87, 2.81, 37.88], [-0.87, 2.88, 35.05], [-0.87, 0.05, 35.06], [-0.85, 5.63, 31.9], [-1.02, 2.95, 31.31], [-6.18, 5.67, 49.17], [-6.18, 2.8, 49.1], [-6.17, 2.81, 46.34], [-3.52, 2.81, 46.37], [-6.18, 5.67, 43.52], [-6.18, 2.81, 43.52], [-6.18, 2.81, 40.7], [-8.83, 2.81, 40.7], [-6.18, 5.67, 37.88], [-6.18, 2.81, 37.88], [-6.18, 2.88, 35.05], [-6.18, 0.05, 35.06], [-6.2, 5.63, 31.91], [-6.04, 2.95, 31.32]], "largest_force_eV_per_A": 0.051}, "notes_on_the_results": {"warnings": ["r²SCAN all but closes InN's gap, so its edges are less sure."]}, "run_times": ["structure search with the learned potential PET-MAD and D3 (152 atoms): 357 s on 16 vCPUs (AMD EPYC).", "r²SCAN+rVV10 potentials and edges of a bulk crystal in our DFT code, 2 runs (2 to 4 atoms): 4 to 7 s each on 16 vCPUs (AMD EPYC).", "HSE06 band edges of a bulk crystal in our DFT code, 2 runs (2 to 4 atoms): 4 to 6 s each on 16 vCPUs (AMD EPYC).", "r²SCAN+rVV10 relaxation of a slab in our DFT code, 3 runs (56 to 152 atoms): 20 to 576 s each on 16 vCPUs (AMD EPYC, Intel Xeon).", "r²SCAN+rVV10 single point of a slab in our DFT code, 3 runs (56 to 152 atoms): 12 to 130 s each on 16 vCPUs (AMD EPYC)."]}